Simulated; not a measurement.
{"formula": "FrK4Br5", "space_group": "Immm", "property": "effective masses", "method": {"name": "r²SCAN+rVV10 without spin–orbit coupling or phonons, as the bare bands' conductivity masses, averaged over each edge's carriers at 300 K", "program": "The DFT code and BoltzTraP2 26.3.1", "known_error": "In our tests against HSE06 with spin–orbit coupling, r²SCAN's mean masses were 8% off for the electrons of 12 semiconductors and 13% off for the holes of nine, which were mostly too light."}, "notes": ["A carrier's mass is the harmonic mean over directions.", "The distance to the next band is the least at one k-point, among the states within 0.1 eV of the edge.", "Spin–orbit coupling on its heavy atoms can change the masses markedly.", "Values are capped at 50 mₑ. A heavier mass is only rough, and the interpolation's noise can make it far too light.", "Coordinates of k are in the reciprocal axes of the conventional cell.", "The remaining notes are on the crystal's structure and ground state.", "Nearly all the compounds of Fr from which the hull is built are copies of like elements' compounds, so a missing competing phase is likelier than usual.", "The gap of a halide in r²SCAN+rVV10 is typically 25 to 35% too narrow, by our tests.", "With spin–orbit coupling a gap in r²SCAN+rVV10 is usually too narrow, so it needn't be nearer the real one than the gap without."], "values": {"electron_mass_mₑ": 0.39, "electron_masses_by_direction_mₑ": {"along a": 0.37, "along b": 0.38, "along c": 0.41}, "electron_density_of_states_mass_mₑ": 0.38, "effective_density_of_conduction_states_at_300_K_per_cm3": 5.9e+18, "conduction_bottom_at": "Γ", "distance_to_the_next_conduction_band_eV": 1.01, "hole_mass_mₑ": 1.0, "hole_masses_by_direction_mₑ": {"along b": 0.34, "along a": 32, "along c": "over 50"}, "hole_density_of_states_mass_mₑ": 4.4, "effective_density_of_valence_states_at_300_K_per_cm3": 2.3e+20, "valence_top_at": "zone-boundary point k = (0.5, 0, 0.5)", "distance_to_the_next_valence_band_eV": 0.06}, "structure": {"cell": {"a": 4.698, "b": 6.815, "c": 23.902}, "sites": [["Fr", "2a", 0, 0, 0], ["K", "4i", 0, 0, 0.2068], ["K", "4i", 0, 0, 0.3975], ["Br", "2d", 0.5, 0, 0.5], ["Br", "4j", 0.5, 0, 0.1142], ["Br", "4j", 0.5, 0, 0.3025]], "relaxed_in": "r²SCAN+rVV10", "starting_structure": "a guess, made by putting other elements into another crystal's structure, with its cell estimated from like compounds, by learned potentials and a fit to DFT's volumes"}, "ground_state": {"method": "r²SCAN+rVV10", "program": "dft", "energy_above_hull_meV_per_atom": 35, "magnetic_order": "none"}, "notes_on_the_results": {"notes": ["Holes, whose edge lies at the zone-boundary point k = (0.5, 0, 0.5): 0.34 mₑ along b, 31.6 along a and over 1000 along c, with a harmonic mean of 1.00. Their density-of-states mass, with all bands and valleys, is 4.37 mₑ. At the edge's own wavevector, the next band lies 0.26 eV lower. Among the states within 0.1 eV of the edge, that vertical distance falls to about 0.06 eV."]}, "run_times": {"this_property": ["r²SCAN+rVV10 single point with band energies, 5 runs (10 atoms, 25 k-points): from 13 s (bands at 40 k-points) to 51 s (bands at 320 k-points) on 16 vCPUs (Intel Xeon), summing to 2.7 min.", "r²SCAN+rVV10 single point with band energies (10 atoms, 25 k-points, bands at 1 k-point): 40 s on 4 vCPUs (Intel Xeon).", "BoltzTraP2, band interpolation and Boltzmann transport (10 atoms, 9 bands, 409 irreducible k-points): 5 s on 4 vCPUs (Intel Xeon).", "Together these used 46 vCPU-minutes."]}}